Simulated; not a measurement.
{"series": "Selective deposition: MoO₂Cl₂ [dichlorodioxomolybdenum] on a layer of SiMe₃(NEt₂) [(diethylamino)trimethylsilane] on each surface", "what_changes": "the surface", "about": "These values are gathered from the members' own records, and the series may have further members that aren't given here. A pair of members is compared in the methods that have both. The methods disagree on it if two put it in opposite orders, each by more than any stated margin, and it's otherwise too close to tell if one is within that margin. Signs are counted likewise. A percentage is null where the mean size is within the margin. Agreement between methods doesn't show that they're right.", "quantities": [{"quantity": "the whole precursor's adsorption energy on the full layer, in eV", "methods_and_checks": ["Plane-wave PAW DFT on slabs in the DFT code. Learned potentials proposed the structures, r²SCAN+rVV10 converged them, and any other method is a single point on those. Energies have no zero-point terms. Each member has the fastest of its searched reactions, by transition-state theory at 250 °C and 10 Pa, so the sort can change along the series. A product can fall back until its by-product leaves, or until a further step uses it up, which is assumed to take a second. An H atom that splits off an arriving molecule on a metal is assumed not to return. The layer is one packing in a small periodic cell, on an ideal slab, and a missing molecule repeats in every cell. A real layer has a range of gaps, and boundaries and dirt, and can spread aside to make room. A co-reactant can also change it, as by hydrolysing a silane's remaining ligands. So these numbers don't say whether a real film grows. No barrier in a layer has been checked against a measurement. Forty cases on layers were searched again, from another seed and with twice the effort. In r²SCAN+rVV10, 76 bound states moved by 0.06 eV on average (5% of the binding), and three were lower by 0.2 to 0.9 eV. 126 reactions' tops moved by 0.15 eV (13% of their mean distance from the gas's level): 12 were lower by 0.2 to 1.3 eV, and 14 higher by 0.2 to 1.0. So the fastest rate at 250 °C moved over a hundredfold on 17 of 75 faces. Both searches share their potentials and their rules for sites, and can miss the same path. These are calculated steps on ideal slabs, and no forecast of whether or where a film grows, even where the methods agree. A rule that we built on such steps called 22 of 50 published cases of selective deposition rightly (44%), where always saying “no selectivity” gets 25."], "members": [{"member": "amorphous Al₂O₃ with 7.2 OH per nm²", "r²SCAN+rVV10": -0.6, "rev-vdW-DF2": -0.38, "optB88-vdW": -0.64, "HSE06-D3(BJ)": -0.67, "ωB97M-V": -0.61}, {"member": "amorphous SiO₂ with 4.1 OH per nm²", "r²SCAN+rVV10": -0.47, "rev-vdW-DF2": -0.38, "optB88-vdW": -0.61, "HSE06-D3(BJ)": -0.61, "ωB97M-V": -0.52}, {"member": "bare Mo(110)", "r²SCAN+rVV10": -1.42, "rev-vdW-DF2": -0.99, "optB88-vdW": -1.22}], "agreement": {"margin": 0.1, "all methods": {"on_each_member's_sign": {"agree": 3, "disagree": 0}, "on_each_pair's_order": {"agree": 2, "disagree": 0, "too_close_to_tell": 1}}, "rev-vdW-DF2 against r²SCAN+rVV10": {"on_each_member's_sign": {"agree": 3, "disagree": 0}, "on_each_pair's_order": {"agree": 2, "disagree": 0, "too_close_to_tell": 1}, "mean_difference": 0.247, "mean_absolute_difference_as_percent_of_the_mean_size": 29.7, "mean_absolute_difference_in_changes_between_members_as_percent_of_their_mean_size": 35.8}, "optB88-vdW against r²SCAN+rVV10": {"on_each_member's_sign": {"agree": 3, "disagree": 0}, "on_each_pair's_order": {"agree": 2, "disagree": 0, "too_close_to_tell": 1}, "mean_difference": 0.00667, "mean_absolute_difference_as_percent_of_the_mean_size": 15.3, "mean_absolute_difference_in_changes_between_members_as_percent_of_their_mean_size": 35.8}, "HSE06-D3(BJ) against r²SCAN+rVV10": {"on_each_member's_sign": {"agree": 2, "disagree": 0}, "on_each_pair's_order": {"agree": 0, "disagree": 0, "too_close_to_tell": 1}, "mean_difference": -0.105, "mean_absolute_difference_as_percent_of_the_mean_size": 19.6, "mean_absolute_difference_in_changes_between_members_as_percent_of_their_mean_size": 53.8}, "ωB97M-V against r²SCAN+rVV10": {"on_each_member's_sign": {"agree": 2, "disagree": 0}, "on_each_pair's_order": {"agree": 0, "disagree": 0, "too_close_to_tell": 1}, "mean_difference": -0.03, "mean_absolute_difference_as_percent_of_the_mean_size": 5.6, "mean_absolute_difference_in_changes_between_members_as_percent_of_their_mean_size": 30.8}}}, {"quantity": "the energy of the fastest reaction's top on the full layer, from the reactants, in eV", "methods_and_checks": ["Plane-wave PAW DFT on slabs in the DFT code. Learned potentials proposed the structures, r²SCAN+rVV10 converged them, and any other method is a single point on those. Energies have no zero-point terms. Each member has the fastest of its searched reactions, by transition-state theory at 250 °C and 10 Pa, so the sort can change along the series. A product can fall back until its by-product leaves, or until a further step uses it up, which is assumed to take a second. An H atom that splits off an arriving molecule on a metal is assumed not to return. The layer is one packing in a small periodic cell, on an ideal slab, and a missing molecule repeats in every cell. A real layer has a range of gaps, and boundaries and dirt, and can spread aside to make room. A co-reactant can also change it, as by hydrolysing a silane's remaining ligands. So these numbers don't say whether a real film grows. No barrier in a layer has been checked against a measurement. Forty cases on layers were searched again, from another seed and with twice the effort. In r²SCAN+rVV10, 76 bound states moved by 0.06 eV on average (5% of the binding), and three were lower by 0.2 to 0.9 eV. 126 reactions' tops moved by 0.15 eV (13% of their mean distance from the gas's level): 12 were lower by 0.2 to 1.3 eV, and 14 higher by 0.2 to 1.0. So the fastest rate at 250 °C moved over a hundredfold on 17 of 75 faces. Both searches share their potentials and their rules for sites, and can miss the same path. These are calculated steps on ideal slabs, and no forecast of whether or where a film grows, even where the methods agree. A rule that we built on such steps called 22 of 50 published cases of selective deposition rightly (44%), where always saying “no selectivity” gets 25."], "members": [{"member": "amorphous Al₂O₃ with 7.2 OH per nm²", "note": "O–H* + MoO₂Cl₂ → O–MoO₂Cl* + HCl.", "r²SCAN+rVV10": 0.11, "rev-vdW-DF2": 0.34, "optB88-vdW": 0.1, "HSE06-D3(BJ)": 0.0, "ωB97M-V": 0.16}, {"member": "amorphous SiO₂ with 4.1 OH per nm²", "note": "O–H* + MoO₂Cl₂ → O–MoO₂Cl* + HCl.", "r²SCAN+rVV10": 0.72, "rev-vdW-DF2": 0.99, "optB88-vdW": 0.71, "HSE06-D3(BJ)": 0.7, "ωB97M-V": 0.68}, {"member": "bare Mo(110)", "note": "MoO₂Cl₂ → MoO₂Cl* + Cl*. Its top is a constrained structure, and no saddle. Somewhere on its path inhibitors have moved across the face, with no barrier calculated for that.", "r²SCAN+rVV10": -0.64, "rev-vdW-DF2": -0.34, "optB88-vdW": -0.54}], "agreement": {"margin": 0.1, "all methods": {"on_each_member's_sign": {"agree": 2, "disagree": 0, "too_close_to_tell": 1}, "on_each_pair's_order": {"agree": 3, "disagree": 0}}, "rev-vdW-DF2 against r²SCAN+rVV10": {"on_each_member's_sign": {"agree": 3, "disagree": 0}, "on_each_pair's_order": {"agree": 3, "disagree": 0}, "mean_difference": 0.267, "mean_absolute_difference_as_percent_of_the_mean_size": 54.4, "mean_absolute_difference_in_changes_between_members_as_percent_of_their_mean_size": 5.1}, "optB88-vdW against r²SCAN+rVV10": {"on_each_member's_sign": {"agree": 2, "disagree": 0, "too_close_to_tell": 1}, "on_each_pair's_order": {"agree": 3, "disagree": 0}, "mean_difference": 0.0267, "mean_absolute_difference_as_percent_of_the_mean_size": 8.2, "mean_absolute_difference_in_changes_between_members_as_percent_of_their_mean_size": 8.1}, "HSE06-D3(BJ) against r²SCAN+rVV10": {"on_each_member's_sign": {"agree": 1, "disagree": 0, "too_close_to_tell": 1}, "on_each_pair's_order": {"agree": 1, "disagree": 0}, "mean_difference": -0.065, "mean_absolute_difference_as_percent_of_the_mean_size": 15.7, "mean_absolute_difference_in_changes_between_members_as_percent_of_their_mean_size": 14.8}, "ωB97M-V against r²SCAN+rVV10": {"on_each_member's_sign": {"agree": 2, "disagree": 0}, "on_each_pair's_order": {"agree": 1, "disagree": 0}, "mean_difference": 0.005, "mean_absolute_difference_as_percent_of_the_mean_size": 10.8, "mean_absolute_difference_in_changes_between_members_as_percent_of_their_mean_size": 14.8}}}, {"quantity": "the whole precursor's adsorption energy on the layer with one molecule missing, in eV", "methods_and_checks": ["Plane-wave PAW DFT on slabs in the DFT code. Learned potentials proposed the structures, r²SCAN+rVV10 converged them, and any other method is a single point on those. Energies have no zero-point terms. Each member has the fastest of its searched reactions, by transition-state theory at 250 °C and 10 Pa, so the sort can change along the series. A product can fall back until its by-product leaves, or until a further step uses it up, which is assumed to take a second. An H atom that splits off an arriving molecule on a metal is assumed not to return. The layer is one packing in a small periodic cell, on an ideal slab, and a missing molecule repeats in every cell. A real layer has a range of gaps, and boundaries and dirt, and can spread aside to make room. A co-reactant can also change it, as by hydrolysing a silane's remaining ligands. So these numbers don't say whether a real film grows. No barrier in a layer has been checked against a measurement. Forty cases on layers were searched again, from another seed and with twice the effort. In r²SCAN+rVV10, 76 bound states moved by 0.06 eV on average (5% of the binding), and three were lower by 0.2 to 0.9 eV. 126 reactions' tops moved by 0.15 eV (13% of their mean distance from the gas's level): 12 were lower by 0.2 to 1.3 eV, and 14 higher by 0.2 to 1.0. So the fastest rate at 250 °C moved over a hundredfold on 17 of 75 faces. Both searches share their potentials and their rules for sites, and can miss the same path. These are calculated steps on ideal slabs, and no forecast of whether or where a film grows, even where the methods agree. A rule that we built on such steps called 22 of 50 published cases of selective deposition rightly (44%), where always saying “no selectivity” gets 25."], "members": [{"member": "amorphous Al₂O₃ with 7.2 OH per nm²", "r²SCAN+rVV10": -1.25, "rev-vdW-DF2": -0.95, "optB88-vdW": -1.2, "HSE06-D3(BJ)": -1.26, "ωB97M-V": -1.26}, {"member": "amorphous SiO₂ with 4.1 OH per nm²", "r²SCAN+rVV10": -0.56, "rev-vdW-DF2": -0.41, "optB88-vdW": -0.62, "HSE06-D3(BJ)": -0.63, "ωB97M-V": -0.61}, {"member": "bare Mo(110)", "r²SCAN+rVV10": -4.85, "rev-vdW-DF2": -4.34, "optB88-vdW": -4.31}], "agreement": {"margin": 0.1, "all methods": {"on_each_member's_sign": {"agree": 3, "disagree": 0}, "on_each_pair's_order": {"agree": 3, "disagree": 0}}, "rev-vdW-DF2 against r²SCAN+rVV10": {"on_each_member's_sign": {"agree": 3, "disagree": 0}, "on_each_pair's_order": {"agree": 3, "disagree": 0}, "mean_difference": 0.32, "mean_absolute_difference_as_percent_of_the_mean_size": 14.4, "mean_absolute_difference_in_changes_between_members_as_percent_of_their_mean_size": 8.4}, "optB88-vdW against r²SCAN+rVV10": {"on_each_member's_sign": {"agree": 3, "disagree": 0}, "on_each_pair's_order": {"agree": 3, "disagree": 0}, "mean_difference": 0.177, "mean_absolute_difference_as_percent_of_the_mean_size": 9.8, "mean_absolute_difference_in_changes_between_members_as_percent_of_their_mean_size": 14.0}, "HSE06-D3(BJ) against r²SCAN+rVV10": {"on_each_member's_sign": {"agree": 2, "disagree": 0}, "on_each_pair's_order": {"agree": 1, "disagree": 0}, "mean_difference": -0.04, "mean_absolute_difference_as_percent_of_the_mean_size": 4.4, "mean_absolute_difference_in_changes_between_members_as_percent_of_their_mean_size": 8.7}, "ωB97M-V against r²SCAN+rVV10": {"on_each_member's_sign": {"agree": 2, "disagree": 0}, "on_each_pair's_order": {"agree": 1, "disagree": 0}, "mean_difference": -0.03, "mean_absolute_difference_as_percent_of_the_mean_size": 3.3, "mean_absolute_difference_in_changes_between_members_as_percent_of_their_mean_size": 5.8}}}, {"quantity": "the energy of the fastest reaction's top on the layer with one molecule missing, from the reactants, in eV", "methods_and_checks": ["Plane-wave PAW DFT on slabs in the DFT code. Learned potentials proposed the structures, r²SCAN+rVV10 converged them, and any other method is a single point on those. Energies have no zero-point terms. Each member has the fastest of its searched reactions, by transition-state theory at 250 °C and 10 Pa, so the sort can change along the series. A product can fall back until its by-product leaves, or until a further step uses it up, which is assumed to take a second. An H atom that splits off an arriving molecule on a metal is assumed not to return. The layer is one packing in a small periodic cell, on an ideal slab, and a missing molecule repeats in every cell. A real layer has a range of gaps, and boundaries and dirt, and can spread aside to make room. A co-reactant can also change it, as by hydrolysing a silane's remaining ligands. So these numbers don't say whether a real film grows. No barrier in a layer has been checked against a measurement. Forty cases on layers were searched again, from another seed and with twice the effort. In r²SCAN+rVV10, 76 bound states moved by 0.06 eV on average (5% of the binding), and three were lower by 0.2 to 0.9 eV. 126 reactions' tops moved by 0.15 eV (13% of their mean distance from the gas's level): 12 were lower by 0.2 to 1.3 eV, and 14 higher by 0.2 to 1.0. So the fastest rate at 250 °C moved over a hundredfold on 17 of 75 faces. Both searches share their potentials and their rules for sites, and can miss the same path. These are calculated steps on ideal slabs, and no forecast of whether or where a film grows, even where the methods agree. A rule that we built on such steps called 22 of 50 published cases of selective deposition rightly (44%), where always saying “no selectivity” gets 25."], "members": [{"member": "amorphous Al₂O₃ with 7.2 OH per nm²", "note": "O–H* + MoO₂Cl₂ → O–MoO₂Cl* + HCl.", "r²SCAN+rVV10": -0.07, "rev-vdW-DF2": 0.12, "optB88-vdW": -0.07, "HSE06-D3(BJ)": -0.17, "ωB97M-V": 0.04}, {"member": "amorphous SiO₂ with 4.1 OH per nm²", "note": "O–H* + MoO₂Cl₂ → O–MoO₂Cl* + HCl.", "r²SCAN+rVV10": 0.22, "rev-vdW-DF2": 0.34, "optB88-vdW": 0.14, "HSE06-D3(BJ)": 0.2, "ωB97M-V": 0.31}, {"member": "bare Mo(110)", "note": "MoO₂Cl₂ → MoO₂Cl* + Cl*. It's taken to have no barrier, which DFT didn't test."}], "agreement": {"margin": 0.1, "all methods": {"on_each_member's_sign": {"agree": 1, "disagree": 1}, "on_each_pair's_order": {"agree": 1, "disagree": 0}}, "rev-vdW-DF2 against r²SCAN+rVV10": {"on_each_member's_sign": {"agree": 1, "disagree": 0, "too_close_to_tell": 1}, "on_each_pair's_order": {"agree": 1, "disagree": 0}, "mean_difference": 0.155, "mean_absolute_difference_as_percent_of_the_mean_size": 106.9, "mean_absolute_difference_in_changes_between_members_as_percent_of_their_mean_size": 24.1}, "optB88-vdW against r²SCAN+rVV10": {"on_each_member's_sign": {"agree": 1, "disagree": 0, "too_close_to_tell": 1}, "on_each_pair's_order": {"agree": 1, "disagree": 0}, "mean_difference": -0.04, "mean_absolute_difference_as_percent_of_the_mean_size": 27.6, "mean_absolute_difference_in_changes_between_members_as_percent_of_their_mean_size": 27.6}, "HSE06-D3(BJ) against r²SCAN+rVV10": {"on_each_member's_sign": {"agree": 1, "disagree": 0, "too_close_to_tell": 1}, "on_each_pair's_order": {"agree": 1, "disagree": 0}, "mean_difference": -0.06, "mean_absolute_difference_as_percent_of_the_mean_size": 41.4, "mean_absolute_difference_in_changes_between_members_as_percent_of_their_mean_size": 27.6}, "ωB97M-V against r²SCAN+rVV10": {"on_each_member's_sign": {"agree": 1, "disagree": 0, "too_close_to_tell": 1}, "on_each_pair's_order": {"agree": 1, "disagree": 0}, "mean_difference": 0.1, "mean_absolute_difference_as_percent_of_the_mean_size": 69.0, "mean_absolute_difference_in_changes_between_members_as_percent_of_their_mean_size": 6.9}}}]}